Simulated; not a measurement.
{"material": "amorphous Al₅₄Si₂₃Sr₂₃ oxide", "family": "silicate, aluminate and oxynitride glasses", "design": {"Al": 54, "Mg": 0, "Sr": 23, "La": 0, "Y": 0, "Sc": 0, "Ta": 0, "Ti": 0, "nitrogen": 0}, "nominal_atomic_percent": {"Al": 21.6, "Si": 9.2, "Sr": 9.2, "O": 60.0}, "method": "One small cell of this glass, which a learned potential quenched from the melt. r²SCAN in the DFT code relaxed the atoms without spin, in a cell whose volume the potential had set, and HSE06 was run on the result. A gap lies between a cell's highest filled and lowest empty levels at Γ, so tail and defect states count. The formation energy is from the elements' crystals and O₂ and N₂ molecules, with no correction. The quench is many orders of magnitude faster than any real melt's, and the glass has no hydrogen or pores, so a deposited film may be denser or lighter. This composition may crystallise or unmix when it is really melted.", "check_against_measurements": "None of these values has been checked against measurements.", "atoms_in_the_cell": {"Al": 18, "O": 50, "Si": 8, "Sr": 7}, "shows_crystalline_order": false, "formation_energy_ev_per_atom": -3.143, "r2scan_gap_ev": 4.021, "hse06_gap_ev": 5.063, "relaxation": {"converged": true, "steps": 6, "energy_change_ev": -0.064, "largest_force_left_ev_per_angstrom": 0.05}, "structure_from_the_learned_potential": {"cubic_cell_side_angstrom": 10.461, "positions_angstrom": {"Al": [[0.515, 10.159, 7.306], [8.979, 1.533, 8.841], [3.144, 9.982, 5.117], [0.948, 2.75, 10.115], [3.437, 7.212, 6.778], [1.795, 7.836, 9.333], [7.425, 6.137, 5.73], [3.292, 1.22, 7.005], [0.807, 2.98, 7.25], [5.598, 1.722, 9.009], [4.865, 7.886, 9.439], [4.396, 1.445, 1.551], [10.223, 9.109, 10.126], [1.607, 5.262, 5.115], [7.346, 9.705, 8.692], [1.919, 9.91, 2.053], [5.769, 3.989, 0.432], [2.806, 0.056, 9.663]], "O": [[10.334, 1.409, 7.471], [7.377, 5.291, 7.244], [0.549, 4.388, 6.204], [10.36, 9.013, 6.101], [3.24, 5.848, 5.633], [9.112, 8.94, 1.087], [1.922, 7.176, 7.658], [6.603, 9.491, 7.15], [6.334, 8.459, 2.516], [1.264, 8.795, 0.874], [4.142, 0.927, 5.491], [3.726, 2.793, 2.51], [6.463, 8.562, 9.644], [6.259, 9.962, 4.685], [1.673, 4.141, 3.733], [3.401, 8.827, 9.505], [2.513, 2.73, 6.907], [0.866, 6.792, 4.569], [9.643, 8.365, 3.579], [9.008, 6.836, 5.74], [5.596, 0.688, 2.554], [4.176, 4.519, 10.385], [9.111, 9.957, 8.901], [0.834, 3.895, 8.797], [4.758, 6.965, 0.562], [2.111, 10.402, 6.526], [3.114, 5.421, 2.099], [6.982, 4.612, 9.795], [8.441, 3.115, 8.134], [7.169, 0.976, 9.015], [5.74, 3.192, 7.987], [8.763, 5.34, 2.282], [6.895, 5.194, 4.352], [4.187, 8.657, 5.858], [2.701, 9.484, 3.543], [6.166, 4.807, 1.939], [5.373, 2.24, 0.26], [3.159, 0.302, 1.043], [8.118, 0.031, 2.94], [4.218, 0.766, 8.477], [9.822, 1.985, 10.358], [7.678, 3.012, 3.181], [2.11, 1.641, 9.563], [6.291, 7.418, 5.489], [0.27, 0.136, 2.532], [1.406, 3.52, 1.236], [2.26, 6.341, 10.282], [1.161, 9.652, 8.939], [4.606, 6.848, 8.044], [10.4, 7.413, 9.648]], "Si": [[2.51, 3.866, 2.4], [5.89, 8.912, 5.874], [7.486, 4.585, 2.941], [6.547, 9.936, 3.063], [3.583, 5.867, 0.563], [7.146, 4.05, 8.256], [9.427, 9.601, 2.538], [10.13, 7.798, 5.066]], "Sr": [[7.378, 7.036, 0.809], [3.303, 4.61, 8.125], [9.775, 2.423, 2.332], [0.462, 6.568, 1.805], [5.724, 2.335, 4.488], [10.0, 5.831, 7.901], [4.839, 6.759, 3.548]]}}, "structure_relaxed_by_dft": {"cubic_cell_side_angstrom": 10.461, "positions_angstrom": {"Al": [[0.506, 10.149, 7.318], [8.989, 1.532, 8.834], [3.141, 10.012, 5.148], [0.949, 2.73, 10.095], [3.441, 7.218, 6.782], [1.798, 7.825, 9.306], [7.424, 6.147, 5.714], [3.282, 1.237, 7.037], [0.808, 2.986, 7.245], [5.601, 1.712, 9.003], [4.877, 7.893, 9.431], [4.403, 1.45, 1.55], [10.224, 9.097, 10.127], [1.611, 5.268, 5.111], [7.347, 9.704, 8.697], [1.916, 9.922, 2.071], [5.767, 3.996, 0.42], [2.795, 0.048, 9.667]], "O": [[10.338, 1.405, 7.482], [7.36, 5.276, 7.217], [0.557, 4.4, 6.204], [10.374, 9.003, 6.106], [3.25, 5.863, 5.617], [9.121, 8.94, 1.098], [1.918, 7.156, 7.643], [6.577, 9.486, 7.165], [6.321, 8.444, 2.538], [1.272, 8.798, 0.897], [4.147, 0.945, 5.532], [3.733, 2.809, 2.493], [6.48, 8.56, 9.659], [6.261, 9.956, 4.689], [1.688, 4.15, 3.723], [3.401, 8.823, 9.491], [2.514, 2.746, 6.898], [0.878, 6.808, 4.574], [9.646, 8.384, 3.582], [9.009, 6.834, 5.716], [5.589, 0.678, 2.567], [4.169, 4.508, 10.376], [9.11, 9.935, 8.89], [0.833, 3.895, 8.795], [4.769, 6.967, 0.557], [2.112, 10.411, 6.564], [3.111, 5.434, 2.081], [6.97, 4.622, 9.773], [8.46, 3.13, 8.144], [7.178, 0.977, 9.008], [5.751, 3.169, 7.974], [8.76, 5.325, 2.276], [6.887, 5.198, 4.336], [4.178, 8.674, 5.87], [2.689, 9.532, 3.573], [6.17, 4.817, 1.925], [5.39, 2.239, 0.258], [3.148, 0.322, 1.051], [8.104, 0.024, 2.93], [4.224, 0.759, 8.492], [9.825, 1.973, 10.359], [7.668, 3.013, 3.18], [2.094, 1.622, 9.515], [6.273, 7.418, 5.483], [0.262, 0.16, 2.533], [1.404, 3.486, 1.233], [2.283, 6.336, 10.248], [1.147, 9.623, 8.953], [4.607, 6.85, 8.045], [10.405, 7.394, 9.675]], "Si": [[2.506, 3.869, 2.378], [5.878, 8.916, 5.883], [7.482, 4.584, 2.931], [6.541, 9.92, 3.069], [3.594, 5.87, 0.548], [7.145, 4.045, 8.241], [9.43, 9.615, 2.542], [10.135, 7.803, 5.06]], "Sr": [[7.371, 7.055, 0.839], [3.281, 4.626, 8.122], [9.753, 2.435, 2.318], [0.456, 6.575, 1.776], [5.798, 2.274, 4.569], [9.997, 5.826, 7.9], [4.821, 6.734, 3.565]]}}, "run_times": ["a learned potential's quench at 7 K/ps in LAMMPS, 4 melts to a run, 4 runs (397 to 400 atoms): 3,389 to 3,742 s each on 4 vCPUs (AMD EPYC).", "a learned potential's quench of 6 small cells in LAMMPS (80 atoms): 233 s on 4 vCPUs (AMD EPYC).", "r²SCAN relaxation, 6 runs (78 to 83 atoms): 24 to 81 s each on 16 vCPUs (AMD EPYC, Intel Xeon).", "r²SCAN single point, 6 runs (78 to 83 atoms): 7 to 11 s each on 16 vCPUs (AMD EPYC, Intel Xeon).", "HSE06 single point, 6 runs (78 to 83 atoms): 14 to 24 s each on 16 vCPUs (AMD EPYC, Intel Xeon)."]}